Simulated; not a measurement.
{"formula": "Ba2Cu2RhF12", "space_group": "P-1", "property": "band gap", "method": {"name": "HSE06, without phonons or spin–orbit coupling", "program": "dft", "known_error": "In our tests on 44 magnetic insulators of 3d metals, HSE06 missed the measured gap, mostly an edge of absorption, by 0.7 eV on average, and was usually too wide."}, "notes": ["Whether the gap is direct is judged in the zone of the magnetic cell, which is twice as large as the crystal's primitive cell and folds its bands.", "The remaining notes are on the crystal's structure and ground state.", "r²SCAN can choose the wrong magnetic order, or give one to a crystal that really has none."], "caution": "The crystal's structure or ground state is in some doubt; see the notes after the results.", "values": {"band_gap_eV": 0.77, "gap_type": "indirect", "least_direct_gap_eV": 0.82}, "structure": {"cell": {"a": 5.308, "b": 6.963, "c": 7.336, "alpha": 64.92, "beta": 70.32, "gamma": 73.11}, "sites": [["Ba", "2i", 0.2123, 0.2952, 0.274], ["Cu", "2i", 0.448, 0.7192, 0.3342], ["Rh", "1a", 0, 0, 0], ["F", "2i", 0.0358, 0.7134, 1.0029], ["F", "2i", 0.0955, 0.8914, 0.2676], ["F", "2i", 0.2419, 0.4608, 0.5518], ["F", "2i", 0.3336, 0.8421, 0.5375], ["F", "2i", 0.3767, 1.0098, 0.852], ["F", "2i", 0.4771, 0.4026, 0.8631]], "relaxed_in": "r²SCAN", "starting_structure": "a guess, made by putting other elements into another crystal's structure, and relaxing or resizing it with learned potentials"}, "ground_state": {"method": "r²SCAN", "program": "dft", "energy_above_hull_meV_per_atom": 0, "band_gap_eV": 0.05, "magnetic_order": "antiferromagnetic", "kind_of_order_is_decided_in_this_method": false}, "notes_on_the_results": {"notes": ["The remaining notes are on the crystal's structure and ground state.", "The magnetic order is undecided, since the lowest states are too close to rank with confidence.", "A non-collinear magnetic order, of which none was calculated, is likely to be lower."]}, "run_times": {"this_property": ["HSE06 single point with band energies, 2 runs (34 atoms, 18 k-points, spin-polarised): 3.6 min (bands at 15 k-points) and 3.8 min (bands at 14 k-points) on 16 vCPUs (AMD EPYC).", "PBEsol+U single point, 6 runs (34 atoms, 6 k-points, spin-polarised): 18 to 28 s each on 4 vCPUs (AMD EPYC), summing to 2.3 min.", "PBEsol+U search for the lowest filling of the orbitals (34 atoms, 6 k-points, spin-polarised, light settings): 2.5 min on 4 vCPUs (AMD EPYC).", "HSE06 single point with band energies (34 atoms, 18 k-points, bands at 15 k-points, spin-polarised): 39 min on 16 vCPUs (AMD EPYC).", "Together these used 13 vCPU-hours."]}}